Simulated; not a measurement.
{"series": "C at the grain boundaries of Au (fcc)", "what_changes": "the boundary", "about": "These values are gathered from the members' own records, and the series may have further members that aren't given here. A pair of members is compared in the methods that have both. The methods disagree on it if two put it in opposite orders, each by more than any stated margin, and it's otherwise too close to tell if one is within that margin. Signs are counted likewise. A percentage is null where the mean size is within the margin. Agreement between methods doesn't show that they're right.", "quantities": [{"quantity": "segregation energy, in eV: the guest's lowest form at the boundary less its lowest in the bulk, so negative where it's bound", "methods_and_checks": ["r²SCAN relaxations, from a learned potential's search, with the other methods as single points on those structures, scaled to their own lattices. They're at 0 K, with one guest in a small periodic cell. In our tests on 14 cases in metals, twice the area moved the lowest segregation energy by 0.04 eV on average (6% of the mean size, and at most 0.20 eV), and the change in the work of separation by 0.05 eV on average (5% of the mean size, and at most 0.39 eV). Harder searches on other potentials found a form over 0.05 eV lower, in the bulk or at the boundary, in none of 40 random cases, and on the faces in 1 of 40. This sort missed its lab check, of segregation energies in metals. Differences between guests' enthalpies in one metal were off by 0.43 eV, or 139% of their measured size. The median of three of our higher-energy boundaries stood for a polycrystal. Ours is the lowest site's energy at 0 K, while a measurement is made hot, and averages over many sites."], "members": [{"member": "Σ11 (113)[1-10] symmetric tilt boundary", "r²SCAN": -0.55, "PBEsol": -0.72, "RPBE": -0.43}, {"member": "Σ5 (210)[001] symmetric tilt boundary", "r²SCAN": -0.7, "PBEsol": -0.82, "RPBE": -0.6}, {"member": "Σ5 (310)[001] symmetric tilt boundary", "r²SCAN": -0.88, "PBEsol": -1.01, "RPBE": -0.76}], "agreement": {"margin": 0.05, "all methods": {"on_each_member's_sign": {"agree": 3, "disagree": 0}, "on_each_pair's_order": {"agree": 3, "disagree": 0}}, "PBEsol against r²SCAN": {"on_each_member's_sign": {"agree": 3, "disagree": 0}, "on_each_pair's_order": {"agree": 3, "disagree": 0}, "mean_difference": -0.14, "mean_absolute_difference_as_percent_of_the_mean_size": 19.7, "mean_absolute_difference_in_changes_between_members_as_percent_of_their_mean_size": 15.2}, "RPBE against r²SCAN": {"on_each_member's_sign": {"agree": 3, "disagree": 0}, "on_each_pair's_order": {"agree": 3, "disagree": 0}, "mean_difference": 0.113, "mean_absolute_difference_as_percent_of_the_mean_size": 16.0, "mean_absolute_difference_in_changes_between_members_as_percent_of_their_mean_size": 6.1}}}, {"quantity": "change in the ideal work of separation, in eV for each guest, when the boundary is parted into two free faces, with the guest in its lowest form on or just under either face", "methods_and_checks": ["r²SCAN relaxations, from a learned potential's search, with the other methods as single points on those structures, scaled to their own lattices. They're at 0 K, with one guest in a small periodic cell. In our tests on 14 cases in metals, twice the area moved the lowest segregation energy by 0.04 eV on average (6% of the mean size, and at most 0.20 eV), and the change in the work of separation by 0.05 eV on average (5% of the mean size, and at most 0.39 eV). Harder searches on other potentials found a form over 0.05 eV lower, in the bulk or at the boundary, in none of 40 random cases, and on the faces in 1 of 40. This sort passed its lab check, of the sign of a guest's effect on cohesion in metals. Most of those measurements are loose, and the size of the change is unchecked."], "members": [{"member": "Σ11 (113)[1-10] symmetric tilt boundary", "r²SCAN": -0.68, "PBEsol": -0.5, "RPBE": -0.64}, {"member": "Σ5 (210)[001] symmetric tilt boundary", "r²SCAN": -0.4, "PBEsol": -0.39, "RPBE": -0.37}, {"member": "Σ5 (310)[001] symmetric tilt boundary", "note": "A form that counts on the faces moves three or more of the host's atoms by over 0.6 Å in this narrow cell, so its energy may depend on the coverage. ", "r²SCAN": -0.46, "PBEsol": -0.51, "RPBE": -0.31}], "agreement": {"margin": 0.05, "all methods": {"on_each_member's_sign": {"agree": 3, "disagree": 0}, "on_each_pair's_order": {"agree": 1, "disagree": 1, "too_close_to_tell": 1}}, "PBEsol against r²SCAN": {"on_each_member's_sign": {"agree": 3, "disagree": 0}, "on_each_pair's_order": {"agree": 2, "disagree": 0, "too_close_to_tell": 1}, "mean_difference": 0.0467, "mean_absolute_difference_as_percent_of_the_mean_size": 15.6, "mean_absolute_difference_in_changes_between_members_as_percent_of_their_mean_size": 82.1}, "RPBE against r²SCAN": {"on_each_member's_sign": {"agree": 3, "disagree": 0}, "on_each_pair's_order": {"agree": 2, "disagree": 1}, "mean_difference": 0.0733, "mean_absolute_difference_as_percent_of_the_mean_size": 14.3, "mean_absolute_difference_in_changes_between_members_as_percent_of_their_mean_size": 42.9}}}]}